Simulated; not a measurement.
{"property": "local vibrational modes of a defect", "host": "hexagonal La₂O₃", "formula": "La2O3", "defect": "N on a site of O paired with Si on a site of La", "symbol": "N_O–Si_La", "charge": "+2", "space_group_of_the_host": "P-3m1", "series": ["Local modes of Si on a site of La paired with another defect, in hexagonal La₂O₃", "Local modes of N_O–Si_La in hexagonal La₂O₃, by charge", "Local modes of N_O–Si_La(+2) across hosts"], "method": "Every value is calculated by DFT, and not measured, in the plane-wave PAW program VASP 6.6.1, and is in the meta-GGA r²SCAN unless it's under another method's name. The cell has 70 sites, on the lattice of r²SCAN in our DFT code, with one mean-value k-point, a cutoff of 500 eV and the PAW files La_GW, N_GW_new, O_GW_new and Si. Its charge has a uniform background, and its forces no correction for that. Each run began with a rough one in PBEsol, from neutral atoms, whose mismatch in charge can set off a BRMIX warning there. The form and spin that it starts from were the lowest at this charge in HSE06, in a search of many sites, shapes and spins in our DFT code, on an earlier build, in which this charge is stable for some Fermi levels. That leaves out states whose carrier spreads into the host's bands. Such a search misses a lower form in about 4% of cases. r²SCAN relaxed that start, and moved each light atom (Si#2 and N#1) by ±0.02 Å along three axes. The other force constants began as the perfect supercell's in r²SCAN, with guessed springs for new bonds. Those that a local mode needs were then calculated, by further moves along it, until at least 95% of it lay along calculated moves. That analysis is by our own code. To compare methods, the screened hybrid HSE06 and the GGAs PBEsol and RPBE were each set to relax the defect in that cell, and to move it there along the highest of those modes, up to three (only the highest of a degenerate set), allowing for a small change in their shape. All keep that one lattice. Each method's own would change its values. There is no dispersion term, spin–orbit coupling, temperature or zero-point expansion of the lattice.", "lab_check": "For modes of heavier atoms, r²SCAN passed a check against 45 measured lines in semiconductors, with none in an oxide. It found no mode for one. Its harmonic values of the rest were 2.0% off on average and 9% at worst, and its changes between defects in one host were 8% off, with the right sign in 269 of the 270 that were over 3%. HSE06 was about 2% off, and PBEsol and RPBE 3 to 4% too low. Over both H and heavier atoms, 45 isotope shifts were 4.6% off. Most of the measured lines were read in abstracts, reviews and tables, and no mode in a gap of the host's bands was among them.", "known_error": "In 95 defects in oxides, nitrides and other crystals with wide gaps, a cell of about twice this size changed local modes by 0.5% on average and 2.6% at most, but for one that relaxed otherwise. A 2×2×2 k-mesh changed those of about 120 defects by 0.2% on average and 3% at most. Harder PAW files at 950 eV changed 115 defects' modes by 0.5% on average and 7% at most. Moving every atom changed three defects' by at most 0.2%. A mode near a band's edge can count as local in one cell and not in another, and one can be missed if it's weakly localised, above all in a gap, or if it lies mostly on a displaced neighbour. Under 1,000 cm⁻¹ HSE06's values, which come from its forces, are now and then rough. ", "definitions": "A local mode here lies outside the perfect crystal's phonon bands (over 1% above their top, or in a gap and 2.5% clear of them), and has at least 30% of its kinetic energy on the light atoms and their neighbours. The defect's other atoms may have modes of their own, which are given apart, and only where they were calculated and lie over 2% above the bands. The point group is that of the atoms within about 3 Å of the defect, to 0.05 Å. Modes that it makes degenerate are given as one, at their mean, since the cell's shape and its k-points can split them, and can lower the point group too. Wavenumbers are harmonic unless they're called anharmonic, and are for each element's commonest isotope. Whether a mode shows in infrared absorption or Raman scattering isn't calculated. A light atom's force constants and own wavenumbers are with every other atom held, along its three principal axes, and aren't lines of a spectrum. Its quartiles are those of the wavenumbers among which its kinetic energy along that axis is shared once all atoms move. Inside the host's bands these are rough, since they rest mostly on the perfect crystal's force constants, and are no sharp lines. A small v is a vacancy.", "notes": ["In the search this charge was stable over less than 0.15 eV of Fermi levels in HSE06, so it may not occur in equilibrium."], "structure_in_r²SCAN": {"shape": "One N lies between the sites, with 1 O at 1.53 Å, 1 Si at 1.76 Å and 3 La at 2.59 to 3.32 Å. One Si lies 0.61 Å from a 7-fold site of La, with 3 O at 1.65 to 1.68 Å and 1 N at 1.76 Å. A 4-fold site of O is empty, 1.55 Å from the N and 2.39 Å from the Si. Those two atoms are 1.76 Å apart.", "point_group": "C1", "atoms_Å": {"N#1": "0.000 0.000 0.000", "Si#2": "1.062 -0.993 -0.999", "O#3": "0.745 1.017 0.867", "O#4": "2.568 -0.316 -0.924", "O#5": "0.939 -2.644 -0.848", "O#6": "0.681 -0.845 -2.625", "La#7": "-1.087 2.314 -0.423", "La#8": "-1.085 -0.024 2.428", "La#9": "-3.080 -1.183 -0.367"}, "largest_force_left_eV/Å": 0.009}, "electrons_in_r²SCAN": {"net_spin_μB": 0, "least_gap_within_one_spin_at_the_k_point_eV": 3.25, "energies_of_other_net_spins_above_it_unrelaxed_eV": {"2 μB": 3.12}}, "top_of_the_host's_phonon_bands_in_r²SCAN": "552 cm⁻¹, from the force constants of a perfect cell of 120 sites. Those lack the long-range field of the longest longitudinal optical waves, which may lie higher, or in a gap. Without that field a gap among the optical bands can also close, and a mode in it then isn't listed.", "local_modes": [{"r²SCAN_wavenumber_cm⁻¹": 857, "degeneracy": 1, "lies": "55% above the host's phonon bands", "motion": "It's shared by N#1 and Si#2.", "shares_of_its_kinetic_energy": {"Si#2": 0.4, "O#4": 0.36, "N#1": 0.12, "O#5": 0.06, "O#3": 0.04}, "moves_for_a_longest_of_1": {"N#1": "0.13 -0.44 -0.42", "Si#2": "-0.69 -0.37 0.10", "O#3": "0.15 0.23 0.19", "O#4": "0.93 0.37 0.07", "O#5": "0.07 0.39 -0.06"}, "changes_of_bonds_with_those_moves": {"Si#2–O#4": 1.77, "Si#2–O#5": -0.82, "N#1–Si#2": -0.83, "N#1–O#3": 0.8, "N#1–La#7": 0.38, "N#1–La#8": 0.43}, "direction_of_Si#2's_move": "83° from the c axis", "isotopes_in_r²SCAN": [{"change": "³⁰Si in place of ²⁸Si at Si#2", "wavenumber_cm⁻¹": 843, "shift_cm⁻¹": -13.7}, {"change": "¹⁵N in place of ¹⁴N at N#1", "wavenumber_cm⁻¹": 856, "shift_cm⁻¹": -0.4}, {"change": "¹⁸O in place of ¹⁶O at O#4", "wavenumber_cm⁻¹": 840, "shift_cm⁻¹": -16.1}], "by_method_cm⁻¹": {"r²SCAN": 857, "HSE06": 862, "PBEsol": 827, "RPBE": 832}, "methods'_range_as_%_of_their_mean": 4.2}, {"r²SCAN_wavenumber_cm⁻¹": 854, "degeneracy": 1, "lies": "55% above the host's phonon bands", "motion": "It's shared by N#1 and Si#2.", "shares_of_its_kinetic_energy": {"N#1": 0.44, "Si#2": 0.29, "O#5": 0.11, "O#3": 0.09, "O#4": 0.04, "O#6": 0.02}, "moves_for_a_longest_of_1": {"N#1": "-0.24 0.72 0.65", "Si#2": "0.04 -0.50 -0.28", "O#3": "-0.18 -0.29 -0.24", "O#4": "0.24 0.11 0.03", "O#5": "0.02 0.46 -0.06", "O#6": "0.05 -0.02 0.20"}, "changes_of_bonds_with_those_moves": {"Si#2–O#4": 0.45, "Si#2–O#5": -0.94, "Si#2–O#6": -0.43, "N#1–Si#2": 1.38, "N#1–O#3": -1.15, "N#1–La#7": -0.63, "N#1–La#8": -0.68, "N#1–La#9": 0.11}, "direction_of_N#1's_move": "49° from the c axis", "isotopes_in_r²SCAN": [{"change": "³⁰Si in place of ²⁸Si at Si#2", "wavenumber_cm⁻¹": 849, "shift_cm⁻¹": -5.7}, {"change": "¹⁵N in place of ¹⁴N at N#1", "wavenumber_cm⁻¹": 840, "shift_cm⁻¹": -14.5}], "by_method_cm⁻¹": {"r²SCAN": 854, "HSE06": 898, "PBEsol": 850, "RPBE": 827}, "methods'_range_as_%_of_their_mean": 8.3}, {"r²SCAN_wavenumber_cm⁻¹": 799, "degeneracy": 1, "lies": "45% above the host's phonon bands", "shares_of_its_kinetic_energy": {"O#6": 0.52, "O#4": 0.13, "O#5": 0.12, "N#1": 0.1, "Si#2": 0.1, "O#3": 0.02}, "moves_for_a_longest_of_1": {"N#1": "-0.12 0.35 0.30", "Si#2": "0.01 0.04 0.33", "O#3": "-0.10 -0.15 -0.13", "O#4": "0.46 0.16 0.05", "O#5": "-0.02 -0.48 0.09", "O#6": "-0.30 0.15 -0.94"}, "changes_of_bonds_with_those_moves": {"Si#2–O#4": 0.45, "Si#2–O#5": 0.49, "Si#2–O#6": 1.32, "N#1–Si#2": 0.23, "N#1–O#3": -0.56, "N#1–La#7": -0.32, "N#1–La#8": -0.33}, "isotopes_in_r²SCAN": [{"change": "³⁰Si in place of ²⁸Si at Si#2", "wavenumber_cm⁻¹": 796, "shift_cm⁻¹": -2.5}, {"change": "¹⁵N in place of ¹⁴N at N#1", "wavenumber_cm⁻¹": 795, "shift_cm⁻¹": -3.6}, {"change": "¹⁸O in place of ¹⁶O at O#6", "wavenumber_cm⁻¹": 783, "shift_cm⁻¹": -16.0}], "by_method_cm⁻¹": {"r²SCAN": 799, "HSE06": 813, "PBEsol": 774, "RPBE": 774}, "methods'_range_as_%_of_their_mean": 4.9}, {"r²SCAN_wavenumber_cm⁻¹": 770, "degeneracy": 1, "lies": "40% above the host's phonon bands", "shares_of_its_kinetic_energy": {"Si#2": 0.35, "O#5": 0.33, "O#6": 0.14, "O#4": 0.13, "N#1": 0.03}, "moves_for_a_longest_of_1": {"N#1": "-0.05 0.19 0.26", "Si#2": "-0.32 0.46 -0.54", "O#3": "-0.07 -0.10 -0.08", "O#4": "0.59 0.17 0.07", "O#5": "-0.02 -0.98 0.19", "O#6": "0.21 -0.10 0.60"}, "changes_of_bonds_with_those_moves": {"Si#2–O#4": 0.74, "Si#2–O#5": 1.48, "Si#2–O#6": -1.28, "N#1–Si#2": 0.14, "N#1–O#3": -0.4, "N#1–La#7": -0.15, "N#1–La#8": -0.26}, "direction_of_Si#2's_move": "46° from the c axis", "isotopes_in_r²SCAN": [{"change": "³⁰Si in place of ²⁸Si at Si#2", "wavenumber_cm⁻¹": 761, "shift_cm⁻¹": -9.3}, {"change": "¹⁵N in place of ¹⁴N at N#1", "wavenumber_cm⁻¹": 769, "shift_cm⁻¹": -1.1}, {"change": "¹⁸O in place of ¹⁶O at O#5", "wavenumber_cm⁻¹": 753, "shift_cm⁻¹": -17.3}]}, {"r²SCAN_wavenumber_cm⁻¹": 673, "degeneracy": 1, "lies": "22% above the host's phonon bands", "motion": "It's shared by N#1 and Si#2.", "shares_of_its_kinetic_energy": {"N#1": 0.52, "O#3": 0.28, "Si#2": 0.14, "O#4": 0.02}, "moves_for_a_longest_of_1": {"N#1": "-0.99 -0.16 -0.05", "Si#2": "0.30 -0.10 -0.20", "O#3": "0.41 0.41 0.37", "O#4": "0.17 0.06 0.05", "O#5": "-0.10 -0.09 0.05", "O#6": "-0.14 0.02 -0.04"}, "changes_of_bonds_with_those_moves": {"N#1–Si#2": 0.82, "N#1–O#3": 1.3, "N#1–La#7": -0.28, "N#1–La#8": -0.36, "N#1–La#9": -0.98}, "direction_of_N#1's_move": "87° from the c axis", "isotopes_in_r²SCAN": [{"change": "³⁰Si in place of ²⁸Si at Si#2", "wavenumber_cm⁻¹": 670, "shift_cm⁻¹": -3.2}, {"change": "¹⁵N in place of ¹⁴N at N#1", "wavenumber_cm⁻¹": 661, "shift_cm⁻¹": -11.4}, {"change": "¹⁸O in place of ¹⁶O at O#3", "wavenumber_cm⁻¹": 662, "shift_cm⁻¹": -10.9}]}], "light_atoms_in_r²SCAN": [{"atom": "Si#2", "neighbours_Å": {"O#4": 1.653, "O#5": 1.663, "O#6": 1.677, "N#1": 1.764}, "principal_axes": [{"axis": "-0.56 -0.80 -0.21", "force_constant_eV/Å²": 42.7, "own_wavenumber_cm⁻¹": 644, "quartiles_cm⁻¹": [310, 550, 860]}, {"axis": "-0.66 0.28 0.70", "force_constant_eV/Å²": 35.9, "own_wavenumber_cm⁻¹": 591, "quartiles_cm⁻¹": [330, 550, 800]}, {"axis": "0.51 -0.53 0.68", "force_constant_eV/Å²": 31.8, "own_wavenumber_cm⁻¹": 556, "quartiles_cm⁻¹": [260, 440, 770]}]}, {"atom": "N#1", "neighbours_Å": {"O#3": 1.53, "Si#2": 1.764, "La#7": 2.591, "La#8": 2.659, "La#9": 3.32}, "principal_axes": [{"axis": "-0.36 0.69 0.63", "force_constant_eV/Å²": 27.6, "own_wavenumber_cm⁻¹": 732, "quartiles_cm⁻¹": [510, 850, 850]}, {"axis": "0.93 0.31 0.19", "force_constant_eV/Å²": 14.5, "own_wavenumber_cm⁻¹": 530, "quartiles_cm⁻¹": [220, 670, 670]}, {"axis": "0.07 -0.66 0.75", "force_constant_eV/Å²": 3.79, "own_wavenumber_cm⁻¹": 271, "quartiles_cm⁻¹": [200, 240, 270]}]}], "bonds_by_method_Å": {"mean from Si#2 to O#4, O#5 and O#6": {"r²SCAN": 1.664, "HSE06": 1.662, "PBEsol": 1.678, "RPBE": 1.678}, "N#1–O#3": {"r²SCAN": 1.53, "HSE06": 1.501, "PBEsol": 1.506, "RPBE": 1.535}}, "host_crystal": {"primitive_cell_Å": ["3.9352 0.0000 0.0000", "-1.9676 3.4080 0.0000", "0.0000 0.0000 6.1270"], "supercell_matrices": {"70 sites": [[2, -1, 0], [-1, -3, -1], [1, 3, -1]]}}, "run_times": ["r²SCAN relaxation, force constants and local modes, in VASP, in the small cell (70 atoms): 12,034 s on 16 vCPUs (Intel Xeon).", "HSE06 relaxation and displacements, in VASP, in the small cell (70 atoms): 7,617 s on 32 vCPUs (AMD EPYC).", "PBEsol relaxation and displacements, in VASP, in the small cell (70 atoms): 3,906 s on 16 vCPUs (Intel Xeon).", "RPBE relaxation and displacements, in VASP, in the small cell (70 atoms): 3,135 s on 16 vCPUs (AMD EPYC).", "r²SCAN single point at another spin, in VASP, in the small cell (70 atoms): 633 s on 16 vCPUs (AMD EPYC)."]}